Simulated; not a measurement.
{"formula": "La6Ni3Sn14", "space_group": "Pmm2", "property": "plasma frequency and Fermi velocity", "method": {"name": "r²SCAN", "program": "The DFT code and BoltzTraP2 26.3.1", "known_error": "In our tests on 28 metals, its plasma frequencies missed the measured ones by 13% in the median and were mostly too high, most of all in the magnets Fe and FeSn, at 1.7 and 2.6 times the measured."}, "notes": ["BoltzTraP2 interpolated the bands from 3184 irreducible k-points. The sums over the Fermi surface are at 300 K, without spin–orbit coupling. The plasma frequency is Drude's, unscreened. All electrons are taken to have one mean free path λ, which isn't calculated. Correlations that make electrons heavier are left out."], "structure": {"cell": {"a": 4.592, "b": 4.64, "c": 27.792}, "sites": [["La", "1a", 0, 0, 0], ["La", "1a", 0, 0, 0.3689], ["La", "1b", 0, 0.5, 0.6843], ["La", "1c", 0.5, 0, 0.4998], ["La", "1c", 0.5, 0, 0.8689], ["La", "1d", 0.5, 0.5, 0.1826], ["Ni", "1b", 0, 0.5, 0.5563], ["Ni", "1b", 0, 0.5, 0.8126], ["Ni", "1d", 0.5, 0.5, 0.0564], ["Sn", "1a", 0, 0, 0.1895], ["Sn", "1a", 0, 0, 0.5944], ["Sn", "1a", 0, 0, 0.7743], ["Sn", "1b", 0, 0.5, 0.0946], ["Sn", "1b", 0, 0.5, 0.2777], ["Sn", "1b", 0, 0.5, 0.4656], ["Sn", "1b", 0, 0.5, 0.9029], ["Sn", "1c", 0.5, 0, 0.0945], ["Sn", "1c", 0.5, 0, 0.2769], ["Sn", "1c", 0.5, 0, 0.6841], ["Sn", "1d", 0.5, 0.5, 0.3994], ["Sn", "1d", 0.5, 0.5, 0.5945], ["Sn", "1d", 0.5, 0.5, 0.7741], ["Sn", "1d", 0.5, 0.5, 0.9662]], "relaxed_in": "r²SCAN", "starting_structure": "a guess, made by putting other elements into another crystal's structure, and relaxing or resizing it with learned potentials"}, "values": {"plasma_frequency_eV": 2.76, "rms_fermi_velocity_1e5_m_per_s": 4.39, "resistivity_times_mean_free_path_1e-16_ohm_m2": 31.8, "lowest_plasma_frequency_eV": 1.75, "highest_plasma_frequency_eV": 3.41, "resistivity_times_mean_free_path_along_best_axis_1e-16_ohm_m2": 21.9, "resistivity_times_mean_free_path_along_worst_axis_1e-16_ohm_m2": 61.8}, "ground_state": {"method": "r²SCAN", "program": "dft", "energy_above_hull_meV_per_atom": 6, "magnetic_order": "none"}, "notes_on_the_results": {"notes": ["The plasma frequency is 3.41 eV along a, 2.85 along b and 1.75 along c, with a root mean square of 2.76. On their own k-mesh, these sums have 0.39 states per eV and atom at the Fermi level.", "The resistivity times λ is 21.9 × 10⁻¹⁶ Ω m² along a, 30.8 along b and 61.8 along c, with a harmonic mean of 31.8."]}, "run_times": {"this_property": ["r²SCAN single point with band energies, 15 runs (23 atoms, 72 k-points): from 31 s (bands at 41 k-points) to 8.2 min (bands at 320 k-points) on 16 vCPUs, summing to 62 min.", "BoltzTraP2, band interpolation and Boltzmann transport, 5 runs (23 atoms): from 3 s (12 bands, 41 irreducible k-points) to 11 s (13 bands, 1,209 irreducible k-points) on 4 vCPUs, summing to 24 s.", "BoltzTraP2, band interpolation and Boltzmann transport (23 atoms, 13 bands, 3,184 irreducible k-points): 49 s on 32 vCPUs (Intel Xeon).", "Together these used 17 vCPU-hours."]}}